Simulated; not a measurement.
{"property": "how strain changes a point defect's energies", "host": "β-Ga2O3", "formula": "Ga2O3", "defect": "Ca on a site of Ga paired with Ge on a site of Ga", "symbol": "Ca_Ga–Ge_Ga", "method": "Plane-wave PAW DFT, in a supercell of 170 sites with one k-point away from Γ, Gaussian smearing of 0.01 eV and no symmetry, at 0 K and without vibrations, dispersion or spin–orbit coupling. Each charge starts from its own lowest site, structure and spin, which a search of many sites, rebonded shapes and random moves had found in r²SCAN and HSE06, without strain and with an older build. HSE06 relaxed the atoms to 0.005 eV/Å without strain, and to 0.01 at each strain of the series. DD-r²SCAN, r²SCAN and HSEsol each moved the atoms again, without strain. Each method has its own lattice and elastic constants, and its cutoff's middle is 510 eV in HSE06, 570 eV in DD-r²SCAN, 570 eV in r²SCAN and 570 eV in HSEsol. DD-r²SCAN is a dielectric-dependent global hybrid on r²SCAN, whose 26.5% of exact exchange is the inverse of r²SCAN's optical permittivity. G₀W₀ gives only the slope of the host's gap, on r²SCAN's orbitals and lattice and among 4×2×2 k-points, and warned that its gap or screening isn't converged. Each relaxed cell was searched for lower electronic states, with an open shell's net spin held. A strained one starts from the unstrained structure and magnetic order, so another form may come lower under strain. Dipoles come from the stress less the perfect supercell's, averaged over the defect's own symmetry. Charged formation energies have Kumagai and Oba's correction, with r²SCAN's static permittivity and its slope in the strain. Their dipoles take the band edge's own slope, in place of the program's estimated offset.", "known_error": "Against measurements, and as a share of their mean size, HSE06 missed the volumes of 12 dopants in Si, Ge, GaAs and diamond by 20% on average, the pressure shifts of 16 levels in Si, Ge, GaAs and InP by 19%, and the traceless dipoles of 6 defects in Si and diamond by 26%, with every clear sign right. Most of those levels' shifts are largely the band's own. No other host was checked, and so no oxide or nitride.", "definitions": "Strain and stress are positive in tension. The conventional cell's a lies along x and its b in the plane of x and y, and tensors are listed as xx, yy, zz, yz, xz and xy. The elastic dipole is minus the formation energy's slope in the strain, with the atoms' chemical potentials fixed. The relaxation volume is that energy's slope in the pressure, where 1 Å³ is 6.24 meV/GPa. It's the crystal's change of volume at a fixed number of sites. An atom's listed neighbours are only its nearest, and may leave out bonds that are over about a tenth longer. A charged defect's values depend on where its electrons go, and have the Fermi level tied to the valence band's top unless they name the conduction band. Where a strain splits either edge, dipoles and slopes take its mean, while the series takes the highest valence state and the lowest conduction one. Under biaxial strain the crystal is a film on the named plane with a free face, and under uniaxial stress a bar along the named direction with free sides, both by linear elasticity. The values hold only for the printed form and its copies under the host's symmetry. Any form on an unlike site or along an unlike bond wasn't strained, though it can lie close in energy and have slopes of the other sign.", "notes": ["All the methods share a supercell and k-point that needn't have the host's symmetry. Where an unpaired electron has nearly equal orbitals to choose from, that can pick one or turn the dipole.", "r²SCAN has no value for the charge +1, since its spin was shared out differently."], "host_crystal": {"space_group": "C2/m", "a_b_c_Å": {"HSE06": [12.279, 3.042, 5.808], "DD-r²SCAN": [12.163, 3.017, 5.77], "r²SCAN": [12.256, 3.04, 5.809], "HSEsol": [12.166, 3.019, 5.764]}, "β_in_HSE06_degrees": 103.8, "volume_per_atom_Å3": {"HSE06": 10.53, "DD-r²SCAN": 10.28, "r²SCAN": 10.51, "HSEsol": 10.28}, "bulk_modulus_GPa": {"HSE06": 181, "DD-r²SCAN": 197, "r²SCAN": 181, "HSEsol": 190}, "elastic_constants_in_HSE06_GPa": {"C11": 246, "C12": 127, "C13": 135, "C15": -19, "C22": 357, "C23": 81, "C25": 14, "C33": 358, "C35": 8, "C44": 52, "C46": 18, "C55": 76, "C66": 99}, "band_gap_eV": {"HSE06": 4.19, "DD-r²SCAN": 5.74, "r²SCAN": 3.02, "HSEsol": 4.31}, "gap_under_pressure_meV_per_GPa": {"HSE06": 46.3, "DD-r²SCAN": 44.7, "r²SCAN": 45.0, "HSEsol": 44.4, "G₀W₀": 53.8}, "dipole_to_add_per_unit_charge_for_the_conduction_band_in_HSE06_eV": [8.4, 7.8, 9.0, 0.0, -0.6, 0.0]}, "states": [{"charge": 1, "net_spin_μB": 1, "structure_in_HSE06": {"point_group_within_0.04_Å": "1", "in_words": "One Ge has 4 O at 1.73 to 1.77 Å, and lies on a site of Ga, which in the perfect crystal has 4 neighbours at a mean 1.84 Å. One Ca has 6 O at 2.18 to 2.32 Å and 2 Ga at 3.06 to 3.16 Å, and lies on a site of Ga, which in the perfect crystal has 6 neighbours at a mean 2.00 Å. The host's other largest moves are O by 0.39 Å and O by 0.31 Å. The largest moments, in μB, are 0.80 on O.", "nearest_atoms_Å": ["Ge -1.50 0.77 -0.31", "Ca 1.50 -0.77 0.31", "O -0.67 -0.73 -0.08", "O -1.91 0.76 -2.02", "O -2.72 0.77 0.97", "O -0.50 2.19 -0.02", "O 1.95 0.98 -0.92", "O 3.57 -0.81 1.13", "O 1.38 0.91 1.83", "O 1.38 -2.50 1.81", "O 1.88 -2.63 -1.02", "Ga 1.57 2.29 0.37", "Ga 3.27 0.73 2.46"]}, "Bader_charges_and_volumes_in_HSE06": "Ge +2.52 e and 7.4 Å³; Ca +1.59 e and 10.5 Å³; the perfect host's Ga +2.01 e and 7.7 Å³; the perfect host's O -1.34 e and 12.4 Å³", "elastic_dipole_eV": {"HSE06": [13.0, 16.3, 12.7, -1.6, 2.9, -1.0], "DD-r²SCAN": [14.0, 17.7, 13.5, -1.6, 2.9, -1.0], "HSEsol": [9.5, 14.6, 9.9, -2.1, 2.7, 0.8]}, "relaxation_volume_Å3": {"HSE06": 12.3, "DD-r²SCAN": 12.2, "HSEsol": 9.4}, "relaxation_volume_with_the_Fermi_level_at_the_conduction_band_Å3": {"HSE06": 19.7, "DD-r²SCAN": 19.3, "HSEsol": 16.5}, "slopes_of_the_formation_energy": {"meV_per_%_of_biaxial_strain": {"(0 0 1)": {"HSE06": -219, "DD-r²SCAN": -237, "HSEsol": -182}}, "meV_per_%_of_strain_under_uniaxial_stress": {"[1 0 0]": {"HSE06": -51, "DD-r²SCAN": -55, "HSEsol": -30}}}}, {"charge": 0, "net_spin_μB": 0, "structure_in_HSE06": {"point_group_within_0.1_Å": "1", "in_words": "One Ca has 6 O at 2.19 to 2.31 Å and 3 Ga at 3.08 to 3.18 Å, and lies on a site of Ga, which in the perfect crystal has 6 neighbours at a mean 2.00 Å. One Ge has 4 O at 1.72 to 1.77 Å, and lies on a site of Ga, which in the perfect crystal has 4 neighbours at a mean 1.84 Å. The host's other largest moves are O by 0.31 Å and O by 0.30 Å.", "nearest_atoms_Å": ["Ge -1.51 -0.78 -0.30", "Ca 1.50 0.78 0.29", "O -0.68 0.71 -0.05", "O -1.91 -0.78 -2.00", "O -2.73 -0.79 0.98", "O -0.50 -2.20 -0.01", "O 1.97 2.55 -0.91", "O 1.95 -1.00 -0.91", "O 3.58 0.77 1.17", "O 1.38 2.47 1.85", "O 1.38 -0.93 1.84", "Ga 1.56 -2.30 0.38", "Ga 1.51 3.86 0.37", "Ga 3.25 2.30 2.47"]}, "Bader_charges_and_volumes_in_HSE06": "Ca +1.58 e and 10.4 Å³; Ge +2.52 e and 7.4 Å³", "elastic_dipole_eV": {"HSE06": [12.5, 15.2, 11.0, 0.3, 1.4, 0.7], "DD-r²SCAN": [13.1, 16.5, 11.7, 0.3, 1.3, 0.8], "r²SCAN": [12.1, 15.2, 10.8, 0.3, 1.1, 0.7], "HSEsol": [12.2, 15.4, 11.2, 0.3, 1.1, 0.7]}, "relaxation_volume_Å3": {"HSE06": 11.4, "DD-r²SCAN": 11.2, "r²SCAN": 11.2, "HSEsol": 10.8}, "slopes_of_the_formation_energy": {"meV_per_%_of_biaxial_strain": {"(0 0 1)": {"HSE06": -212, "DD-r²SCAN": -224, "r²SCAN": -207, "HSEsol": -206}}, "meV_per_%_of_strain_under_uniaxial_stress": {"[1 0 0]": {"HSE06": -50, "DD-r²SCAN": -50, "r²SCAN": -46, "HSEsol": -45}}}}], "levels": [{"transition": "(+1/0)", "above_the_valence_band_eV": {"HSE06": 0.51, "DD-r²SCAN": 1.26, "HSEsol": 0.44}, "growth_of_its_distance_from_the_valence_band_meV_per_GPa": {"HSE06": -6, "DD-r²SCAN": -6, "HSEsol": 9}, "growth_of_its_distance_from_the_conduction_band_meV_per_GPa": {"HSE06": 52, "DD-r²SCAN": 51, "HSEsol": 35}}], "agreement_of_the_methods": "Each of the defect's volumes and slopes has 3 to 4 methods. Of the 9 that aren't close to zero, they differ on the sign of 1 (the shift of (+1/0) from the valence band), and their range is a median 23% of the largest size. They differ on the order of the charges' volumes.", "series_in_HSE06": {"hydrostatic_pressure": {"volume_change_%": [-1.5, 0.0, 1.5], "pressure_GPa": [2.8, 0.0, -2.63], "band_gap_eV": [4.316, 4.19, 4.065], "charge_+1": {"change_in_formation_energy_meV": [204, 0, -210], "the_same_at_the_conduction_band_meV": [330, 0, -335], "mean_distance_from_Ge_to_its_4_nearest_O_Å": [1.75, 1.754, 1.758], "mean_distance_from_Ca_to_its_6_nearest_O_Å": [2.239, 2.249, 2.26]}, "charge_0": {"change_in_formation_energy_meV": [193, 0, -193], "mean_distance_from_Ca_to_its_6_nearest_O_Å": [2.232, 2.243, 2.254], "mean_distance_from_Ge_to_its_4_nearest_O_Å": [1.749, 1.753, 1.757]}, "(+1/0)_above_the_valence_band_eV": [0.495, 0.506, 0.524]}, "biaxial_strain_on_(0 0 1)": {"strain_%": [-2.0, -1.0, 0.0, 1.0, 2.0], "stress_GPa": [-7.17, -3.62, 0.0, 3.62, 7.17], "volume_change_per_unit_strain": 1.39, "band_gap_eV": [4.386, 4.293, 4.19, 4.038, 3.861], "rise_of_the_valence_top_beyond_its_mean_slope_meV": [-2, -1, 0, 41, 98], "charge_+1": {"change_in_formation_energy_meV": [403, 214, 0, -180, -353], "the_same_at_the_conduction_band_meV": [599, 317, 0, -332, -682], "mean_distance_from_Ge_to_its_4_nearest_O_Å": [1.749, 1.751, 1.754, 1.757, 1.76], "mean_distance_from_Ca_to_its_6_nearest_O_Å": [2.233, 2.237, 2.249, 2.261, 2.274]}, "charge_0": {"change_in_formation_energy_meV": [405, 208, 0, -215, -436], "mean_distance_from_Ca_to_its_6_nearest_O_Å": [2.219, 2.231, 2.243, 2.256, 2.269], "mean_distance_from_Ge_to_its_4_nearest_O_Å": [1.748, 1.75, 1.753, 1.756, 1.76]}, "(+1/0)_above_the_valence_band_eV": [0.508, 0.5, 0.506, 0.472, 0.423]}, "uniaxial_stress_along_[1 0 0]": {"strain_%": [-1.0, 0.0, 1.0], "stress_GPa": [-1.6, 0.0, 1.59], "volume_change_per_unit_strain": 0.39, "band_gap_eV": [4.221, 4.19, 4.157], "charge_+1": {"change_in_formation_energy_meV": [50, 0, -48], "the_same_at_the_conduction_band_meV": [81, 0, -82], "mean_distance_from_Ge_to_its_4_nearest_O_Å": [1.754, 1.754, 1.754], "mean_distance_from_Ca_to_its_6_nearest_O_Å": [2.246, 2.249, 2.251]}, "charge_0": {"change_in_formation_energy_meV": [49, 0, -50], "mean_distance_from_Ca_to_its_6_nearest_O_Å": [2.24, 2.243, 2.245], "mean_distance_from_Ge_to_its_4_nearest_O_Å": [1.753, 1.753, 1.754]}, "(+1/0)_above_the_valence_band_eV": [0.505, 0.506, 0.505]}}, "run_times": ["HSE06 relaxation and search for lower states of the perfect supercell, in the DFT code (170 atoms): 29 s on one H200.", "HSE06 relaxation and search for lower states, in the DFT code, 2 runs (170 atoms): 31 to 45 s each on one H100.", "HSE06 relaxations and searches for lower states under strain of the perfect supercell, in the DFT code, 2 runs (170 atoms): 53 to 57 s each on one H200.", "HSE06 relaxations and searches for lower states under strain of the perfect supercell, in the DFT code (170 atoms): 91 s on one H100.", "HSE06 relaxations and searches for lower states under strain, in the DFT code, 2 runs (170 atoms): 190 to 322 s each on one H100.", "DD-r²SCAN relaxation and search for lower states of the perfect supercell, in the DFT code (170 atoms): 42 s on one H200.", "DD-r²SCAN relaxation and search for lower states, in the DFT code, 2 runs (170 atoms): 41 to 68 s each on one H100.", "r²SCAN relaxation and search for lower states of the perfect supercell, in the DFT code (170 atoms): 139 s on 8 vCPUs (AMD EPYC).", "r²SCAN relaxation and search for lower states, in the DFT code, 2 runs (170 atoms): 193 to 660 s each on 8 vCPUs (AMD EPYC 9755).", "HSEsol relaxation and search for lower states of the perfect supercell, in the DFT code (170 atoms): 41 s on one H100.", "HSEsol relaxation and search for lower states, in the DFT code, 2 runs (170 atoms): 58 to 70 s each on one H100."]}